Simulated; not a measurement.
{"series": "Local modes of an interstitial Be paired with another defect, in wurtzite GaN", "what_changes": "the partner, with the pair's charge", "about": "These values are gathered from the members' own records, and the series may have further members that aren't given here. A pair of members is compared in the methods that have both. The methods disagree on it if two put it in opposite orders, each by more than any stated margin, and it's otherwise too close to tell if one is within that margin. Signs are counted likewise. A percentage is null where the mean size is within the margin. Agreement between methods doesn't show that they're right.", "quantities": [{"quantity": "the harmonic wavenumber of the highest local vibrational mode of the defect's light atoms and their neighbours, in cm⁻¹", "methods_and_checks": ["Plane-wave PAW DFT in VASP, by finite displacements, in cells of 64 to 224 sites. Each method relaxes the defect itself, on one fixed lattice. A mode counts as local only outside the host's phonon bands, so a defect with none may still vibrate faster than one whose mode lies in a gap between them. Another method's value is for the mode that is highest in r²SCAN, though it may not be that method's own highest. It's r²SCAN's value times their ratio, which may be from a smaller cell or fewer k-points. A small v is a vacancy. For modes of heavier atoms, r²SCAN passed a check against 45 measured lines in semiconductors, with none in an oxide. It found no mode for one. Its harmonic values of the rest were 2.0% off on average and 9% at worst, and its changes between defects in one host were 8% off, with the right sign in 269 of the 270 that were over 3%. HSE06 was about 2% off, and PBEsol and RPBE 3 to 4% too low."], "members": [{"member": "Mg_Ga–Be_i(+1)", "note": "In r²SCAN it lies 16% above the host's phonon bands. The light atom with the largest share is Be (65%), which is nearest to N at 1.66 Å and N at 1.66 Å.", "r²SCAN": 860.0, "HSE06": 873.0, "PBEsol": 847.0, "RPBE": 862.0}, {"member": "Al_Ga–Be_i(+2)", "note": "In r²SCAN it lies 16% above the host's phonon bands. The light atom with the largest share is Be (63%), which is nearest to N at 1.67 Å and N at 1.67 Å.", "r²SCAN": 858.0, "HSE06": 868.0, "PBEsol": 841.0, "RPBE": 854.0}, {"member": "P_N–Be_i(+2)", "note": "In r²SCAN it lies 7% above the host's phonon bands. The light atom with the largest share is Be (55%), which is nearest to N at 1.70 Å and N at 1.70 Å.", "r²SCAN": 792.0, "HSE06": 804.0, "PBEsol": 763.0, "RPBE": 776.0}, {"member": "Ca_Ga–Be_i(+1)", "note": "In r²SCAN it lies 35% above the host's phonon bands. The light atom with the largest share is Be (67%), which is nearest to N at 1.59 Å and N at 1.67 Å.", "r²SCAN": 1005.0, "HSE06": 1012.0, "PBEsol": 977.0, "RPBE": 985.0}, {"member": "Sc_Ga–Be_i(+2)", "note": "In r²SCAN it lies 23% above the host's phonon bands. The light atom with the largest share is Be (66%), which is nearest to N at 1.63 Å and N at 1.67 Å.", "r²SCAN": 912.0, "HSE06": 922.0, "PBEsol": 895.0, "RPBE": 904.0}, {"member": "Mn_Ga–Be_i(+1)", "note": "In r²SCAN it lies 17% above the host's phonon bands. The light atom with the largest share is Be (67%), which is nearest to N at 1.66 Å and N at 1.66 Å.", "r²SCAN": 865.0, "HSE06": 870.0, "PBEsol": 860.0, "RPBE": 875.0}, {"member": "Mn_Ga–Be_i(+2)", "note": "In r²SCAN it lies 18% above the host's phonon bands. The light atom with the largest share is Be (71%), which is nearest to N at 1.64 Å and N at 1.68 Å.", "r²SCAN": 873.0, "HSE06": 891.0, "PBEsol": 850.0, "RPBE": 862.0}, {"member": "Fe_Ga–Be_i(+1)", "note": "In r²SCAN it lies 23% above the host's phonon bands. The light atom with the largest share is Be (69%), which is nearest to N at 1.64 Å and N at 1.64 Å.", "r²SCAN": 916.0, "HSE06": 911.0, "PBEsol": 907.0, "RPBE": 922.0}, {"member": "Fe_Ga–Be_i(+2)", "note": "In r²SCAN it lies 14% above the host's phonon bands. The light atom with the largest share is Be (67%), which is nearest to N at 1.66 Å and N at 1.68 Å.", "r²SCAN": 845.0, "HSE06": 860.0, "PBEsol": 828.0, "RPBE": 841.0}, {"member": "Fe_Ga–Be_i(0)", "note": "In r²SCAN it lies 34% above the host's phonon bands. The light atom with the largest share is Be (66%), which is nearest to N at 1.60 Å and N at 1.62 Å.", "r²SCAN": 993.0, "HSE06": 1004.0, "PBEsol": 939.0, "RPBE": 979.0}, {"member": "Zn_Ga–Be_i(+1)", "note": "In r²SCAN it lies 20% above the host's phonon bands. The light atom with the largest share is Be (68%), which is nearest to N at 1.65 Å and N at 1.65 Å.", "r²SCAN": 889.0, "HSE06": 896.0, "PBEsol": 876.0, "RPBE": 893.0}, {"member": "As_N–Be_i(+2)", "note": "In r²SCAN it lies 5% above the host's phonon bands, but so near them that the longest longitudinal optical waves, which the cell lacks, may reach it. The light atom with the largest share is Be (48%), which is nearest to N at 1.71 Å and N at 1.71 Å.", "r²SCAN": 781.0, "HSE06": 792.0, "PBEsol": 751.0, "RPBE": 757.0}, {"member": "Cd_Ga–Be_i(+1)", "note": "In r²SCAN it lies 29% above the host's phonon bands. The light atom with the largest share is Be (70%), which is nearest to N at 1.60 Å and N at 1.67 Å.", "r²SCAN": 957.0, "HSE06": 967.0, "PBEsol": 935.0, "RPBE": 946.0}, {"member": "In_Ga–Be_i(+2)", "note": "In r²SCAN it lies 21% above the host's phonon bands. The light atom with the largest share is Be (65%), which is nearest to N at 1.63 Å and N at 1.67 Å.", "r²SCAN": 900.0, "HSE06": 911.0, "PBEsol": 884.0, "RPBE": 896.0}], "agreement": {"margin": 10.0, "all methods": {"on_each_member's_sign": {"agree": 14, "disagree": 0}, "on_each_pair's_order": {"agree": 76, "disagree": 2, "too_close_to_tell": 13}}, "HSE06 against r²SCAN": {"on_each_member's_sign": {"agree": 14, "disagree": 0}, "on_each_pair's_order": {"agree": 81, "disagree": 0, "too_close_to_tell": 10}, "mean_difference": 9.64, "mean_absolute_difference_as_percent_of_the_mean_size": 1.2, "mean_absolute_difference_in_changes_between_members_as_percent_of_their_mean_size": 7.3}, "PBEsol against r²SCAN": {"on_each_member's_sign": {"agree": 14, "disagree": 0}, "on_each_pair's_order": {"agree": 82, "disagree": 0, "too_close_to_tell": 9}, "mean_difference": -20.9, "mean_absolute_difference_as_percent_of_the_mean_size": 2.4, "mean_absolute_difference_in_changes_between_members_as_percent_of_their_mean_size": 16.9}, "RPBE against r²SCAN": {"on_each_member's_sign": {"agree": 14, "disagree": 0}, "on_each_pair's_order": {"agree": 81, "disagree": 0, "too_close_to_tell": 10}, "mean_difference": -6.71, "mean_absolute_difference_as_percent_of_the_mean_size": 1.1, "mean_absolute_difference_in_changes_between_members_as_percent_of_their_mean_size": 15.6}}}]}